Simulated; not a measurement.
{"series": "Diffusion of N as an interstitial along grain boundaries of Al3Sc (L12)", "what_changes": "the boundary", "about": "These values are gathered from the members' own records, and the series may have further members that aren't given here. A pair of members is compared in the methods that have both. The methods disagree on it if two put it in opposite orders, each by more than any stated margin, and it's otherwise too close to tell if one is within that margin. Signs are counted likewise. A percentage is null where the mean size is within the margin. Agreement between methods doesn't show that they're right.", "quantities": [{"quantity": "migration barrier in the easiest direction, in eV", "methods_and_checks": ["r²SCAN forms and saddles in the DFT code, from a learned potential's search, with the other methods as single points on those structures, scaled to their own lattices. They're at 0 K, with one defect in a small periodic cell. Each migration barrier counts from the lowest state in its own cell, so a boundary that binds the mover can have a higher one than the crystal and still carry more. A migration barrier leaves out the cost of forming the defect. Antisites weren't sought beside a guest, while one of the host's own defects stands for any small group that was found with that atom less or more. Too few measurements could be compared to pass or fail our migration barriers in conducting compounds. The mean error of r²SCAN was 1.56 eV for 3 loosely measured activation energies of guests in films of TiN (205% of their size, with all of ours too high). Such measurements disagree widely, and a film may have open gaps between its grains."], "members": [{"member": "Σ11 (113)[1-10] symmetric tilt boundary", "r²SCAN": 1.04, "PBEsol": 1.08, "RPBE": 0.88}, {"member": "Σ5 (210)[001] symmetric tilt boundary", "r²SCAN": 0.92, "PBEsol": 0.85, "RPBE": 0.77}, {"member": "Σ3 (112)[1-10] symmetric tilt boundary", "r²SCAN": 1.29, "PBEsol": 1.23, "RPBE": 1.12}, {"member": "Σ5 (310)[001] symmetric tilt boundary", "r²SCAN": 1.15, "PBEsol": 0.98, "RPBE": 0.92}], "agreement": {"margin": 0.05, "all methods": {"on_each_member's_sign": {"agree": 4, "disagree": 0}, "on_each_pair's_order": {"agree": 5, "disagree": 1}}, "PBEsol against r²SCAN": {"on_each_member's_sign": {"agree": 4, "disagree": 0}, "on_each_pair's_order": {"agree": 5, "disagree": 1}, "mean_difference": -0.065, "mean_absolute_difference_as_percent_of_the_mean_size": 7.7, "mean_absolute_difference_in_changes_between_members_as_percent_of_their_mean_size": 52.5}, "RPBE against r²SCAN": {"on_each_member's_sign": {"agree": 4, "disagree": 0}, "on_each_pair's_order": {"agree": 5, "disagree": 0, "too_close_to_tell": 1}, "mean_difference": -0.177, "mean_absolute_difference_as_percent_of_the_mean_size": 16.1, "mean_absolute_difference_in_changes_between_members_as_percent_of_their_mean_size": 20.5}}}, {"quantity": "segregation energy of the lowest state, in eV (negative where it's bound)", "methods_and_checks": ["r²SCAN forms and saddles in the DFT code, from a learned potential's search, with the other methods as single points on those structures, scaled to their own lattices. They're at 0 K, with one defect in a small periodic cell. Each migration barrier counts from the lowest state in its own cell, so a boundary that binds the mover can have a higher one than the crystal and still carry more. A migration barrier leaves out the cost of forming the defect. Antisites weren't sought beside a guest, while one of the host's own defects stands for any small group that was found with that atom less or more. Too few measurements could be compared to pass or fail our migration barriers in conducting compounds. The mean error of r²SCAN was 1.56 eV for 3 loosely measured activation energies of guests in films of TiN (205% of their size, with all of ours too high). Such measurements disagree widely, and a film may have open gaps between its grains."], "members": [{"member": "Σ11 (113)[1-10] symmetric tilt boundary", "r²SCAN": -0.69, "PBEsol": -0.56, "RPBE": -0.57}, {"member": "Σ5 (210)[001] symmetric tilt boundary", "r²SCAN": -0.75, "PBEsol": -0.63, "RPBE": -0.7}, {"member": "Σ3 (112)[1-10] symmetric tilt boundary", "r²SCAN": -0.98, "PBEsol": -0.88, "RPBE": -0.84}, {"member": "Σ5 (310)[001] symmetric tilt boundary", "r²SCAN": -1.17, "PBEsol": -1.01, "RPBE": -1.02}], "agreement": {"margin": 0.05, "all methods": {"on_each_member's_sign": {"agree": 4, "disagree": 0}, "on_each_pair's_order": {"agree": 6, "disagree": 0}}, "PBEsol against r²SCAN": {"on_each_member's_sign": {"agree": 4, "disagree": 0}, "on_each_pair's_order": {"agree": 6, "disagree": 0}, "mean_difference": 0.127, "mean_absolute_difference_as_percent_of_the_mean_size": 14.2, "mean_absolute_difference_in_changes_between_members_as_percent_of_their_mean_size": 11.4}, "RPBE against r²SCAN": {"on_each_member's_sign": {"agree": 4, "disagree": 0}, "on_each_pair's_order": {"agree": 6, "disagree": 0}, "mean_difference": 0.115, "mean_absolute_difference_as_percent_of_the_mean_size": 12.8, "mean_absolute_difference_in_changes_between_members_as_percent_of_their_mean_size": 19.2}}}, {"quantity": "migration barrier in the easiest direction less the perfect crystal's, in eV", "methods_and_checks": ["r²SCAN forms and saddles in the DFT code, from a learned potential's search, with the other methods as single points on those structures, scaled to their own lattices. They're at 0 K, with one defect in a small periodic cell. Each migration barrier counts from the lowest state in its own cell, so a boundary that binds the mover can have a higher one than the crystal and still carry more. A migration barrier leaves out the cost of forming the defect. Antisites weren't sought beside a guest, while one of the host's own defects stands for any small group that was found with that atom less or more. Too few measurements could be compared to pass or fail our migration barriers in conducting compounds. The mean error of r²SCAN was 1.56 eV for 3 loosely measured activation energies of guests in films of TiN (205% of their size, with all of ours too high). Such measurements disagree widely, and a film may have open gaps between its grains."], "members": [{"member": "Σ11 (113)[1-10] symmetric tilt boundary", "r²SCAN": -0.02, "PBEsol": -0.02, "RPBE": -0.03}, {"member": "Σ5 (210)[001] symmetric tilt boundary", "r²SCAN": -0.15, "PBEsol": -0.25, "RPBE": -0.13}, {"member": "Σ3 (112)[1-10] symmetric tilt boundary", "r²SCAN": 0.23, "PBEsol": 0.13, "RPBE": 0.22}, {"member": "Σ5 (310)[001] symmetric tilt boundary", "r²SCAN": 0.09, "PBEsol": -0.12, "RPBE": 0.02}], "agreement": {"margin": 0.05, "all methods": {"on_each_member's_sign": {"agree": 2, "disagree": 1, "too_close_to_tell": 1}, "on_each_pair's_order": {"agree": 5, "disagree": 1}}, "PBEsol against r²SCAN": {"on_each_member's_sign": {"agree": 2, "disagree": 1, "too_close_to_tell": 1}, "on_each_pair's_order": {"agree": 5, "disagree": 1}, "mean_difference": -0.103, "mean_absolute_difference_as_percent_of_the_mean_size": 83.7, "mean_absolute_difference_in_changes_between_members_as_percent_of_their_mean_size": 50.4}, "RPBE against r²SCAN": {"on_each_member's_sign": {"agree": 2, "disagree": 0, "too_close_to_tell": 2}, "on_each_pair's_order": {"agree": 5, "disagree": 0, "too_close_to_tell": 1}, "mean_difference": -0.0175, "mean_absolute_difference_as_percent_of_the_mean_size": 22.4, "mean_absolute_difference_in_changes_between_members_as_percent_of_their_mean_size": 21.6}}}, {"quantity": "activation energy of that mover's dilute flux in the easiest direction less the perfect crystal's, in eV (with the segregation energy counted)", "methods_and_checks": ["r²SCAN forms and saddles in the DFT code, from a learned potential's search, with the other methods as single points on those structures, scaled to their own lattices. They're at 0 K, with one defect in a small periodic cell. Each migration barrier counts from the lowest state in its own cell, so a boundary that binds the mover can have a higher one than the crystal and still carry more. A migration barrier leaves out the cost of forming the defect. Antisites weren't sought beside a guest, while one of the host's own defects stands for any small group that was found with that atom less or more. Too few measurements could be compared to pass or fail our migration barriers in conducting compounds. The mean error of r²SCAN was 1.56 eV for 3 loosely measured activation energies of guests in films of TiN (205% of their size, with all of ours too high). Such measurements disagree widely, and a film may have open gaps between its grains."], "members": [{"member": "Σ11 (113)[1-10] symmetric tilt boundary", "r²SCAN": -0.71, "PBEsol": -0.58, "RPBE": -0.6}, {"member": "Σ5 (210)[001] symmetric tilt boundary", "r²SCAN": -0.9, "PBEsol": -0.88, "RPBE": -0.83}, {"member": "Σ3 (112)[1-10] symmetric tilt boundary", "r²SCAN": -0.75, "PBEsol": -0.75, "RPBE": -0.62}, {"member": "Σ5 (310)[001] symmetric tilt boundary", "r²SCAN": -1.09, "PBEsol": -1.13, "RPBE": -1.0}], "agreement": {"margin": 0.05, "all methods": {"on_each_member's_sign": {"agree": 4, "disagree": 0}, "on_each_pair's_order": {"agree": 5, "disagree": 0, "too_close_to_tell": 1}}, "PBEsol against r²SCAN": {"on_each_member's_sign": {"agree": 4, "disagree": 0}, "on_each_pair's_order": {"agree": 5, "disagree": 0, "too_close_to_tell": 1}, "mean_difference": 0.0275, "mean_absolute_difference_as_percent_of_the_mean_size": 5.5, "mean_absolute_difference_in_changes_between_members_as_percent_of_their_mean_size": 41.1}, "RPBE against r²SCAN": {"on_each_member's_sign": {"agree": 4, "disagree": 0}, "on_each_pair's_order": {"agree": 5, "disagree": 0, "too_close_to_tell": 1}, "mean_difference": 0.1, "mean_absolute_difference_as_percent_of_the_mean_size": 11.6, "mean_absolute_difference_in_changes_between_members_as_percent_of_their_mean_size": 15.5}}}]}